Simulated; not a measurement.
{"property": "how strain changes a point defect's energies", "host": "monoclinic HfO2", "formula": "HfO2", "defect": "Ti on a site of Hf paired with Y on a site of Hf", "symbol": "Ti_Hf–Y_Hf", "method": "Plane-wave PAW DFT, in a supercell of 144 sites with one k-point away from Γ, Gaussian smearing of 0.01 eV and no symmetry, at 0 K and without vibrations, dispersion or spin–orbit coupling. Each charge starts from its own lowest site, structure and spin, which a search of many sites, rebonded shapes and random moves had found in r²SCAN and HSE06, without strain and with an older build. HSE06 relaxed the atoms to 0.005 eV/Å without strain, and to 0.01 at each strain of the series. DD-r²SCAN and r²SCAN each moved the atoms again, without strain. Each method has its own lattice and elastic constants, and its cutoff's middle is 510 eV in HSE06, 570 eV in DD-r²SCAN and 570 eV in r²SCAN. DD-r²SCAN is a dielectric-dependent global hybrid on r²SCAN, whose 22.0% of exact exchange is the inverse of r²SCAN's optical permittivity. Each relaxed cell was searched for lower electronic states, with an open shell's net spin held. A strained one starts from the unstrained structure and magnetic order, so another form may come lower under strain. Dipoles come from the stress less the perfect supercell's, averaged over the defect's own symmetry. Charged formation energies have Kumagai and Oba's correction, with r²SCAN's static permittivity and its slope in the strain. Their dipoles take the band edge's own slope, in place of the program's estimated offset.", "known_error": "Against measurements, and as a share of their mean size, HSE06 missed the volumes of 12 dopants in Si, Ge, GaAs and diamond by 20% on average, the pressure shifts of 16 levels in Si, Ge, GaAs and InP by 19%, and the traceless dipoles of 6 defects in Si and diamond by 26%, with every clear sign right. Most of those levels' shifts are largely the band's own. No other host was checked, and so no oxide or nitride.", "definitions": "Strain and stress are positive in tension. The conventional cell's a lies along x and its b in the plane of x and y, and tensors are listed as xx, yy, zz, yz, xz and xy. The elastic dipole is minus the formation energy's slope in the strain, with the atoms' chemical potentials fixed. The relaxation volume is that energy's slope in the pressure, where 1 Å³ is 6.24 meV/GPa. It's the crystal's change of volume at a fixed number of sites. An atom's listed neighbours are only its nearest, and may leave out bonds that are over about a tenth longer. A charged defect's values depend on where its electrons go, and have the Fermi level tied to the valence band's top unless they name the conduction band. Where a strain splits either edge, dipoles and slopes take its mean, while the series takes the highest valence state and the lowest conduction one. Under biaxial strain the crystal is a film on the named plane with a free face, and under uniaxial stress a bar along the named direction with free sides, both by linear elasticity. The values hold only for the printed form and its copies under the host's symmetry. Any form on an unlike site or along an unlike bond wasn't strained, though it can lie close in energy and have slopes of the other sign.", "notes": ["At the charge -2: In the search this pair lay above its separated parts at every Fermi level, so it isn't bound, and would last only while they can't move.", "At the charge -3: In the search this pair lay above its separated parts at every Fermi level, so it isn't bound, and would last only while they can't move.", "By the search it can also take the charge 0 and +1, at which it wasn't strained.", "All the methods share a supercell and k-point that needn't have the host's symmetry. Where an unpaired electron has nearly equal orbitals to choose from, that can pick one or turn the dipole."], "host_crystal": {"space_group": "P2_1/c", "a_b_c_Å": {"HSE06": [5.127, 5.174, 5.302], "DD-r²SCAN": [5.102, 5.164, 5.274], "r²SCAN": [5.113, 5.182, 5.295]}, "β_in_HSE06_degrees": 99.6, "volume_per_atom_Å3": {"HSE06": 11.56, "DD-r²SCAN": 11.42, "r²SCAN": 11.53}, "bulk_modulus_GPa": {"HSE06": 209, "DD-r²SCAN": 202, "r²SCAN": 195}, "elastic_constants_in_HSE06_GPa": {"C11": 358, "C12": 180, "C13": 107, "C15": 45, "C22": 421, "C23": 174, "C25": -9, "C33": 305, "C35": 2, "C44": 97, "C46": -11, "C55": 101, "C66": 141}, "band_gap_eV": {"HSE06": 5.72, "DD-r²SCAN": 6.59, "r²SCAN": 4.59}, "gap_under_pressure_meV_per_GPa": {"HSE06": 0.4, "DD-r²SCAN": 7.8, "r²SCAN": 5.4}, "dipole_to_add_per_unit_charge_for_the_conduction_band_in_HSE06_eV": [0.9, 1.7, -2.1, 0.0, -2.7, 0.0]}, "states": [{"charge": -1, "net_spin_μB": 0, "structure_in_HSE06": {"point_group_within_0.1_Å": "1", "in_words": "One Y has 7 O at 2.16 to 2.35 Å, and lies on a site of Hf, which in the perfect crystal has 7 neighbours at a mean 2.15 Å. One Ti has 5 O at 1.80 to 2.11 Å and 1 O at 2.28 Å, and lies on a site of Hf, which in the perfect crystal has 7 neighbours at a mean 2.15 Å.", "nearest_atoms_Å": ["Y -1.39 1.27 0.23", "Ti 1.38 -1.27 -0.24", "O 0.48 0.06 0.56", "O -0.17 -2.35 -0.48", "O 0.73 -0.62 -2.02", "O 2.11 -2.63 1.16", "O 2.98 -0.20 -1.10", "O -0.19 2.90 -0.52", "O -2.13 -0.23 -1.24", "O -0.60 2.00 2.20", "O 2.58 -2.83 -1.40", "O -3.04 2.48 1.28", "O -2.58 -0.29 1.49", "O -2.59 2.41 -1.45"]}, "Bader_charges_and_volumes_in_HSE06": "Y +2.26 e and 11.5 Å³; Ti +2.42 e and 7.1 Å³; the perfect host's Hf +2.77 e and 9.8 Å³; the perfect host's O -1.39 e and 12.5 Å³", "elastic_dipole_eV": {"HSE06": [6.0, 0.4, 3.0, 1.4, 1.1, 4.1], "DD-r²SCAN": [6.7, 0.5, 4.2, 1.2, 0.9, 4.1], "r²SCAN": [6.5, 1.2, 3.5, 1.0, 0.7, 3.4]}, "relaxation_volume_Å3": {"HSE06": 2.9, "DD-r²SCAN": 3.8, "r²SCAN": 3.6}, "relaxation_volume_with_the_Fermi_level_at_the_conduction_band_Å3": {"HSE06": 2.8, "DD-r²SCAN": 2.6, "r²SCAN": 2.8}, "slopes_of_the_formation_energy": {"meV_per_%_of_biaxial_strain": {"(0 0 1)": {"HSE06": -33, "DD-r²SCAN": -30, "r²SCAN": -41}}, "meV_per_%_of_strain_under_uniaxial_stress": {"[1 0 0]": {"HSE06": -50, "DD-r²SCAN": -58, "r²SCAN": -53}}}}, {"charge": -2, "net_spin_μB": 1, "structure_in_HSE06": {"point_group_within_0.04_Å": "1", "in_words": "One Y has 7 O at 2.16 to 2.37 Å, and lies on a site of Hf, which in the perfect crystal has 7 neighbours at a mean 2.15 Å. One Ti has 6 O at 1.93 to 2.26 Å and 1 O at 2.44 Å, and lies on a site of Hf, which in the perfect crystal has 7 neighbours at a mean 2.15 Å. The largest moments, in μB, are 0.87 on Ti.", "nearest_atoms_Å": ["Y -1.42 1.27 0.23", "Ti 1.41 -1.27 -0.24", "O 0.43 0.18 0.57", "O -0.26 -2.39 -0.50", "O 0.68 -0.59 -2.07", "O -0.25 2.93 -0.52", "O 3.02 -0.15 -1.18", "O 2.08 -2.73 1.24", "O -2.19 -0.23 -1.24", "O 2.55 -2.83 -1.41", "O -0.67 2.01 2.22", "O -3.10 2.48 1.28", "O -2.63 -0.29 1.48", "O -2.63 2.41 -1.46", "O 2.70 -0.17 1.52"]}, "Bader_charges_and_volumes_in_HSE06": "Y +2.25 e and 11.5 Å³; Ti +2.09 e and 8.4 Å³", "elastic_dipole_eV": {"HSE06": [13.4, 5.4, 4.4, -0.1, 0.4, 3.1], "DD-r²SCAN": [14.9, 6.0, 6.7, -0.3, 0.3, 3.1], "r²SCAN": [13.9, 5.7, 5.9, -0.3, 0.3, 3.0]}, "relaxation_volume_Å3": {"HSE06": 6.2, "DD-r²SCAN": 7.9, "r²SCAN": 7.5}, "relaxation_volume_with_the_Fermi_level_at_the_conduction_band_Å3": {"HSE06": 6.1, "DD-r²SCAN": 5.4, "r²SCAN": 5.8}, "slopes_of_the_formation_energy": {"meV_per_%_of_biaxial_strain": {"(0 0 1)": {"HSE06": -147, "DD-r²SCAN": -144, "r²SCAN": -138}}, "meV_per_%_of_strain_under_uniaxial_stress": {"[1 0 0]": {"HSE06": -106, "DD-r²SCAN": -118, "r²SCAN": -110}}}}, {"charge": -3, "net_spin_μB": 2, "structure_in_HSE06": {"point_group_within_0.04_Å": "1", "in_words": "One Y has 7 O at 2.17 to 2.35 Å, and lies on a site of Hf, which in the perfect crystal has 7 neighbours at a mean 2.15 Å. One Ti has 7 O at 2.14 to 2.31 Å, and lies on a site of Hf, which in the perfect crystal has 7 neighbours at a mean 2.15 Å. The largest moments, in μB, are 1.58 on Ti.", "nearest_atoms_Å": ["Y -0.19 1.50 1.28", "Ti 0.19 -1.50 -1.29", "O 1.47 -3.03 -2.06", "O 2.00 -0.36 -1.00", "O 1.64 0.41 1.66", "O 1.03 3.12 0.54", "O 1.00 -2.18 0.61", "O -0.97 0.04 -0.16", "O -0.43 0.05 -2.81", "O -1.46 -2.65 -0.24", "O 0.60 2.22 3.30", "O -1.83 2.70 2.35", "O -0.95 -2.57 -2.99", "O -1.35 -0.08 2.55", "O -1.37 2.65 -0.40"]}, "Bader_charges_and_volumes_in_HSE06": "Y +2.25 e and 11.4 Å³; Ti +1.67 e and 10.1 Å³", "elastic_dipole_eV": {"HSE06": [24.1, 11.3, 8.1, -0.3, -0.9, 0.7], "DD-r²SCAN": [26.7, 12.2, 11.8, -0.3, -1.1, 0.6], "r²SCAN": [23.6, 10.3, 9.8, -0.3, -1.6, 1.0]}, "relaxation_volume_Å3": {"HSE06": 11.6, "DD-r²SCAN": 14.6, "r²SCAN": 13.1}, "relaxation_volume_with_the_Fermi_level_at_the_conduction_band_Å3": {"HSE06": 11.4, "DD-r²SCAN": 10.8, "r²SCAN": 10.5}, "slopes_of_the_formation_energy": {"meV_per_%_of_biaxial_strain": {"(0 0 1)": {"HSE06": -282, "DD-r²SCAN": -279, "r²SCAN": -251}}, "meV_per_%_of_strain_under_uniaxial_stress": {"[1 0 0]": {"HSE06": -191, "DD-r²SCAN": -215, "r²SCAN": -195}}}}], "levels": [{"transition": "(-1/-2)", "above_the_valence_band_eV": {"HSE06": 4.06, "DD-r²SCAN": 4.43, "r²SCAN": 3.62}, "growth_of_its_distance_from_the_valence_band_meV_per_GPa": {"HSE06": 21, "DD-r²SCAN": 26, "r²SCAN": 24}, "growth_of_its_distance_from_the_conduction_band_meV_per_GPa": {"HSE06": -20, "DD-r²SCAN": -18, "r²SCAN": -19}}, {"transition": "(-2/-3)", "notes": ["These charges' lowest forms are different centres, on unlike sites, along unlike axes or with their parts exchanged. So this level and its shifts hold only if the defect can move from one to the other.", "In r²SCAN it lies outside the gap."], "above_the_valence_band_eV": {"HSE06": 5.53, "DD-r²SCAN": 5.97, "r²SCAN": 4.67}, "growth_of_its_distance_from_the_valence_band_meV_per_GPa": {"HSE06": 34, "DD-r²SCAN": 41, "r²SCAN": 35}, "growth_of_its_distance_from_the_conduction_band_meV_per_GPa": {"HSE06": -33, "DD-r²SCAN": -34, "r²SCAN": -30}}], "agreement_of_the_methods": "Each of the defect's volumes and slopes has 3 methods. Of the 16 that aren't close to zero, they agree on every sign, and their range is a median 12% of the largest size. They agree on the order of the charges' volumes. With r²SCAN in a supercell of 288 sites with its own shape and k-point, the relaxation volume of the charge -1 is 3.7 Å³ against 3.6, which differs by 0% of the host's volume per atom. Its dipole's components change by up to 0.1 eV and its principal values by 0.1, of at most 8.4. With r²SCAN in a supercell of 288 sites with its own shape and k-point, the relaxation volume of the charge -2 is 7.4 Å³ against 7.5, which differs by 1% of the host's volume per atom. Its dipole's components change by up to 0.1 eV and its principal values by 0.1, of at most 14.9. With r²SCAN in a supercell of 288 sites with its own shape and k-point, the relaxation volume of the charge -3 is 12.9 Å³ against 13.1, which differs by 2% of the host's volume per atom. Its dipole's components change by up to 0.3 eV and its principal values by 0.3, of at most 23.9.", "series_in_HSE06": {"hydrostatic_pressure": {"volume_change_%": [-1.5, 0.0, 1.5], "pressure_GPa": [3.05, 0.0, -3.16], "band_gap_eV": [5.732, 5.718, 5.723], "charge_-1": {"change_in_formation_energy_meV": [60, 0, -55], "mean_distance_from_Y_to_its_7_nearest_O_Å": [2.252, 2.265, 2.279], "mean_distance_from_Ti_to_its_3_nearest_O_Å": [1.909, 1.903, 1.899]}, "charge_-2": {"change_in_formation_energy_meV": [137, 0, -111], "mean_distance_from_Y_to_its_7_nearest_O_Å": [2.254, 2.265, 2.277], "mean_distance_from_Ti_to_its_3_nearest_O_Å": [2.016, 2.017, 2.018]}, "charge_-3": {"change_in_formation_energy_meV": [252, 0, -212], "mean_distance_from_Y_to_its_7_nearest_O_Å": [2.246, 2.257, 2.269], "mean_distance_from_Ti_to_its_7_nearest_O_Å": [2.204, 2.219, 2.234]}, "(-1/-2)_above_the_valence_band_eV": [4.133, 4.056, 3.999], "(-2/-3)_between_different_centres_above_the_valence_band_eV": [5.64, 5.526, 5.425]}, "biaxial_strain_on_(0 0 1)": {"strain_%": [-2.0, -1.0, 0.0, 1.0, 2.0], "stress_GPa": [-8.91, -4.41, 0.0, 4.24, 8.28], "volume_change_per_unit_strain": 1.08, "band_gap_eV": [5.882, 5.782, 5.718, 5.67, 5.63], "rise_of_the_valence_top_beyond_its_mean_slope_meV": [-37, -8, 0, -7, -28], "charge_-1": {"change_in_formation_energy_meV": [65, 32, 0, -35, -74], "mean_distance_from_Y_to_its_7_nearest_O_Å": [2.251, 2.258, 2.265, 2.273, 2.281], "mean_distance_from_Ti_to_its_3_nearest_O_Å": [1.895, 1.899, 1.903, 1.907, 1.91]}, "charge_-2": {"change_in_formation_energy_meV": [330, 154, 0, -140, -268], "mean_distance_from_Y_to_its_7_nearest_O_Å": [2.25, 2.257, 2.265, 2.274, 2.283], "mean_distance_from_Ti_to_its_3_nearest_O_Å": [1.996, 2.006, 2.017, 2.026, 2.036]}, "charge_-3": {"change_in_formation_energy_meV": [604, 290, 0, -273, -528], "mean_distance_from_Y_to_its_7_nearest_O_Å": [2.24, 2.248, 2.257, 2.266, 2.275], "mean_distance_from_Ti_to_its_7_nearest_O_Å": [2.194, 2.206, 2.219, 2.232, 2.246]}, "(-1/-2)_above_the_valence_band_eV": [4.321, 4.178, 4.056, 3.951, 3.862], "(-2/-3)_between_different_centres_above_the_valence_band_eV": [5.799, 5.661, 5.526, 5.393, 5.266]}, "uniaxial_stress_along_[1 0 0]": {"strain_%": [-1.0, 0.0, 1.0], "stress_GPa": [-2.48, 0.0, 2.59], "volume_change_per_unit_strain": 0.49, "band_gap_eV": [5.737, 5.718, 5.7], "charge_-1": {"change_in_formation_energy_meV": [50, 0, -50], "mean_distance_from_Y_to_its_7_nearest_O_Å": [2.262, 2.265, 2.269], "mean_distance_from_Ti_to_its_3_nearest_O_Å": [1.906, 1.903, 1.899]}, "charge_-2": {"change_in_formation_energy_meV": [107, 0, -108], "mean_distance_from_Y_to_its_7_nearest_O_Å": [2.263, 2.265, 2.268], "mean_distance_from_Ti_to_its_3_nearest_O_Å": [2.017, 2.017, 2.017]}, "charge_-3": {"change_in_formation_energy_meV": [193, 0, -194], "mean_distance_from_Y_to_its_7_nearest_O_Å": [2.254, 2.257, 2.26], "mean_distance_from_Ti_to_its_7_nearest_O_Å": [2.215, 2.219, 2.224]}, "(-1/-2)_above_the_valence_band_eV": [4.113, 4.056, 3.998], "(-2/-3)_between_different_centres_above_the_valence_band_eV": [5.612, 5.526, 5.44]}}, "run_times": ["HSE06 relaxation and search for lower states of the perfect supercell, in the DFT code (144 atoms): 42 s on one H200.", "HSE06 relaxation and search for lower states, in the DFT code, 3 runs (144 atoms): 42 to 64 s each on one H100.", "HSE06 relaxations and searches for lower states under strain of the perfect supercell, in the DFT code, 2 runs (144 atoms): 76 to 92 s each on one H200.", "HSE06 relaxations and searches for lower states under strain of the perfect supercell, in the DFT code (144 atoms): 138 s on one H100.", "HSE06 relaxations and searches for lower states under strain, in the DFT code, 3 runs (144 atoms): 289 to 430 s each on one H100.", "DD-r²SCAN relaxation and search for lower states of the perfect supercell, in the DFT code (144 atoms): 56 s on one H200.", "DD-r²SCAN relaxation and search for lower states, in the DFT code, 3 runs (144 atoms): 60 to 87 s each on one H100.", "r²SCAN relaxation and search for lower states of the perfect supercell, in the DFT code (144 atoms): 178 s on 16 vCPUs (AMD EPYC).", "r²SCAN relaxation and search for lower states, in the DFT code, 3 runs (144 atoms): 217 to 458 s each on 16 vCPUs (AMD EPYC 9755, Intel Xeon 6975P-C).", "r²SCAN relaxation and search for lower states of the perfect supercell, in the DFT code (288 atoms): 369 s on 32 vCPUs (AMD EPYC).", "r²SCAN relaxation and search for lower states, in the DFT code, 3 runs (288 atoms): 663 to 1,171 s each on 32 vCPUs (AMD EPYC 9755, Intel Xeon 6975P-C)."]}